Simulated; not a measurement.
{"formula": "Y5Rh19P12", "space_group": "P-62m", "property": "Bader charges", "method": {"name": "r²SCAN, with Bader's analysis of the density", "program": "our DFT code", "known_error": "In our tests on over 100 crystals, our DFT code's and VASP's mean charges of an element differed by 0.01 e in the median, and by about 0.3 e at most, in perchlorates, where our DFT code's match a calculation with all the electrons."}, "notes": ["Sites are numbered by element in the order of the structure's list, and are given only where an element's atoms differ by 0.05 e or more.", "A Bader charge is not an oxidation state: in a salt it's usually smaller, and in an alloy it also counts how the atoms share the space.", "Our own script averages the atoms' charges, and gives any maximum of the density on a bond between two like atoms of a non-metal or metalloid to those atoms.", "Electrons between the atoms, as in an electride, count as an atom's unless the density has a maximum there."], "values": {"mean_charges_e": {"Y": 1.79, "Rh": -0.27, "P": -0.31}, "charges_of_unlike_sites_e": {"Rh1": -0.97, "Rh2": 0.02, "Rh3": -0.25, "Rh4": -0.3, "Rh5": -0.29, "P1": -0.34, "P2": -0.43, "P3": -0.25}, "mean_basin_volumes_Å3": {"Y": 13.9, "Rh": 15.7, "P": 14.1}}, "structure": {"cell": {"a": 12.61, "c": 3.898}, "sites": [["Y", "2c", "1/3", "2/3", 0], ["Y", "3g", 0.1864, 0, 0.5], ["Rh", "1a", 0, 0, 0], ["Rh", "3f", 0.544, 0, 0], ["Rh", "3g", 0.7168, 0, 0.5], ["Rh", "6j", 0.1802, 0.8045, 0], ["Rh", "6k", 0.132, 0.4901, 0.5], ["P", "3f", 0.3636, 0, 0], ["P", "3f", 0.8204, 0, 0], ["P", "6k", 0.1673, 0.6852, 0.5]], "relaxed_in": "r²SCAN", "starting_structure": "a guess, made by putting other elements into another crystal's structure, and relaxing or resizing it with learned potentials"}, "ground_state": {"method": "r²SCAN", "program": "our DFT code", "energy_above_hull_meV_per_atom": 7, "magnetic_order": "none"}, "run_times": {"this_property": ["Our DFT code, r²SCAN single point with Bader charges (36 atoms, 208 k-points): 1.7 min on 16 vCPUs (Intel Xeon)."]}}